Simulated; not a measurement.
{"series": "Ordered monolayers: R = undec-10-enyl; bare anatase TiO₂(101); 2.58 molecules per nm²", "what_changes": "the head", "about": "These values are gathered from the members' own records, and the series may have further members that aren't given here. A pair of members is compared in the methods that have both. The methods disagree on it if two put it in opposite orders, each by more than any stated margin, and it's otherwise too close to tell if one is within that margin. Signs are counted likewise. A percentage is null where the mean size is within the margin. Agreement between methods doesn't show that they're right.", "quantities": [{"quantity": "the energy of the equation, per molecule, in eV", "methods_and_checks": ["Plane-wave PAW DFT in VASP 6.6.1, at 0 K with no vibrations. rev-vdW-DF2 relaxed the structures, and r²SCAN+rVV10, optB88-vdW and BEEF-vdW are single points on those. These calculations missed our marks against measured monolayers, as their changes of work function are off by 69 to 87%, mostly too negative, and their energies are unchecked. A second, harder search of 55 random layers found a packing over 0.1 eV lower for 3 of them, by up to 0.3 eV (16%). It moved their changes of work function, which depend strongly on the packing, by about 0.14 eV (12%) on average, and by up to 1.6 eV."], "members": [{"member": "R–COOH → RCOO* + H*", "rev-vdW-DF2": -2.0, "r²SCAN+rVV10": -2.22, "optB88-vdW": -2.48, "BEEF-vdW": -1.52}, {"member": "R–PO(OH)₂ → RPO₃H* + H*", "rev-vdW-DF2": -3.0, "r²SCAN+rVV10": -3.31, "optB88-vdW": -3.51, "BEEF-vdW": -2.32}, {"member": "R–SH → RS* + H*", "note": "Protons moved as it relaxed. In each cell the molecules have given none to the face, where by the equation they give 1. The values are of the relaxed structure.", "rev-vdW-DF2": -1.61, "r²SCAN+rVV10": -1.71, "optB88-vdW": -2.04, "BEEF-vdW": -1.24}], "agreement": {"margin": 0.1, "all methods": {"on_each_member's_sign": {"agree": 3, "disagree": 0}, "on_each_pair's_order": {"agree": 3, "disagree": 0}}, "r²SCAN+rVV10 against rev-vdW-DF2": {"on_each_member's_sign": {"agree": 3, "disagree": 0}, "on_each_pair's_order": {"agree": 3, "disagree": 0}, "mean_difference": -0.21, "mean_absolute_difference_as_percent_of_the_mean_size": 9.5, "mean_absolute_difference_in_changes_between_members_as_percent_of_their_mean_size": 15.1}, "optB88-vdW against rev-vdW-DF2": {"on_each_member's_sign": {"agree": 3, "disagree": 0}, "on_each_pair's_order": {"agree": 3, "disagree": 0}, "mean_difference": -0.473, "mean_absolute_difference_as_percent_of_the_mean_size": 21.5, "mean_absolute_difference_in_changes_between_members_as_percent_of_their_mean_size": 5.8}, "BEEF-vdW against rev-vdW-DF2": {"on_each_member's_sign": {"agree": 3, "disagree": 0}, "on_each_pair's_order": {"agree": 3, "disagree": 0}, "mean_difference": 0.51, "mean_absolute_difference_as_percent_of_the_mean_size": 23.1, "mean_absolute_difference_in_changes_between_members_as_percent_of_their_mean_size": 22.3}}}, {"quantity": "the change of work function, in eV", "methods_and_checks": ["Plane-wave PAW DFT in VASP 6.6.1, at 0 K with no vibrations. rev-vdW-DF2 relaxed the structures, and r²SCAN+rVV10, optB88-vdW and BEEF-vdW are single points on those. These calculations missed our marks against measured monolayers, as their changes of work function are off by 69 to 87%, mostly too negative, and their energies are unchecked. A second, harder search of 55 random layers found a packing over 0.1 eV lower for 3 of them, by up to 0.3 eV (16%). It moved their changes of work function, which depend strongly on the packing, by about 0.14 eV (12%) on average, and by up to 1.6 eV."], "members": [{"member": "R–COOH → RCOO* + H*", "rev-vdW-DF2": -1.28, "r²SCAN+rVV10": -1.27, "optB88-vdW": -1.27, "BEEF-vdW": -1.21}, {"member": "R–PO(OH)₂ → RPO₃H* + H*", "rev-vdW-DF2": -1.26, "r²SCAN+rVV10": -1.24, "optB88-vdW": -1.26, "BEEF-vdW": -1.2}, {"member": "R–SH → RS* + H*", "note": "Protons moved as it relaxed. In each cell the molecules have given none to the face, where by the equation they give 1. The values are of the relaxed structure.", "rev-vdW-DF2": -1.15, "r²SCAN+rVV10": -1.16, "optB88-vdW": -1.16, "BEEF-vdW": -1.14}], "agreement": {"margin": 0.3, "all methods": {"on_each_member's_sign": {"agree": 3, "disagree": 0}, "on_each_pair's_order": {"agree": 0, "disagree": 0, "too_close_to_tell": 3}}, "r²SCAN+rVV10 against rev-vdW-DF2": {"on_each_member's_sign": {"agree": 3, "disagree": 0}, "on_each_pair's_order": {"agree": 0, "disagree": 0, "too_close_to_tell": 3}, "mean_difference": 0.00667, "mean_absolute_difference_as_percent_of_the_mean_size": 1.1, "mean_absolute_difference_in_changes_between_members_as_percent_of_their_mean_size": null}, "optB88-vdW against rev-vdW-DF2": {"on_each_member's_sign": {"agree": 3, "disagree": 0}, "on_each_pair's_order": {"agree": 0, "disagree": 0, "too_close_to_tell": 3}, "mean_difference": 0.0, "mean_absolute_difference_as_percent_of_the_mean_size": 0.5, "mean_absolute_difference_in_changes_between_members_as_percent_of_their_mean_size": null}, "BEEF-vdW against rev-vdW-DF2": {"on_each_member's_sign": {"agree": 3, "disagree": 0}, "on_each_pair's_order": {"agree": 0, "disagree": 0, "too_close_to_tell": 3}, "mean_difference": 0.0467, "mean_absolute_difference_as_percent_of_the_mean_size": 3.8, "mean_absolute_difference_in_changes_between_members_as_percent_of_their_mean_size": null}}}]}